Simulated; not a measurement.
{"formula": "MgMnSn", "space_group": "Pnma", "property": "orbital make-up of the electronic states", "method": {"name": "r²SCAN, with Löwdin's projections of the states", "program": "our DFT code", "known_error": "In our tests on 61 crystals, our DFT code and VASP agreed within 0.05 eV on a centre and 1 point on a share nine times in ten, but another choice of orbitals often changes a share by 10 to 60% of itself, and typically moves a centre by 0.1 eV, or by 0.3 for an early metal's d and 0.7 for a metal's p."}, "notes": ["Our DFT code projects the states on free atoms' orbitals, made orthogonal by Löwdin's method, and our own script averages over energy, so counts and shares are approximate.", "A shell's centre is the mean energy of the middle 80% of its filled states, over all its element's atoms, and its marks are the means around their 10% and 90% points. Its count includes its share of the bonds, so a formally empty shell has one too.", "Energies are from the Fermi level, and states are counted down to −12 eV, or −17 for Sn 5s and Sn 5p. A shell may have gaps between its marks, so its centre is a mean and needn't be a level. Weight in a distant band can pull a mark far out, and the centre too.", "Densities of states are of both spins, and are converged to about 5%, except beside narrow peaks and in dips. Those at the Fermi level are averaged over about 0.1 eV, so beside a steep edge they take in its tail.", "The rest of the states lies in shells that aren't named, such as most elements' outer s, or in no orbital, as between the atoms. Most metals' empty p shells aren't projected on, so their neighbours' counts and shares take in part of that weight.", "These states are calculated without spin–orbit coupling, which would split Sn 5p.", "The remaining notes are on the crystal's structure and ground state.", "r²SCAN can give a metal moments that are too large, or that the real one lacks, and can choose the wrong order.", "r²SCAN's large moments on Mn made several metals' volumes over 5% too large in our tests."], "caution": "The crystal's structure or ground state is in some doubt; see the notes after the results.", "structure": {"cell": {"a": 7.426, "b": 4.258, "c": 8.088}, "sites": [["Mg", "4c", -0.0369, 0.25, 0.1862], ["Mn", "4c", 0.3791, 0.25, 0.94], ["Sn", "4c", 0.2503, 0.25, 0.6216]], "relaxed_in": "r²SCAN", "starting_structure": "a guess, made by putting other elements into a known structure and scaling its cell"}, "values": {"filled_shells": {"Mn 3d": {"electrons_per_atom": 5.6, "centre_eV": -3.34, "lower_mark_eV": -4.3, "upper_mark_eV": -1.4}, "Sn 5s": {"electrons_per_atom": 1.6, "centre_eV": -7.75, "lower_mark_eV": -9.1, "upper_mark_eV": -3.4}, "Sn 5p": {"electrons_per_atom": 4.0, "centre_eV": -2.6, "lower_mark_eV": -4.9, "upper_mark_eV": -0.7}}, "states_at_the_fermi_level_per_eV_per_atom": 0.062, "mean_states_per_eV_per_atom_in_ranges_from_the_fermi_level": {"−1.5 to 0 eV": 0.5, "−0.3 to 0 eV": 0.26, "0 to 0.3 eV": 0.15, "0 to 1.5 eV": 0.57}, "shares_at_the_fermi_level_percent": {"Sn 5p": 40, "Mn 3d": 38, "Sn 5s": 1, "the rest": 21}, "states_at_the_fermi_level_per_eV_per_atom_of_its_element": {"Mn 3d": 0.071, "Sn 5s": 0.002, "Sn 5p": 0.075}}, "ground_state": {"method": "r²SCAN", "program": "our DFT code", "energy_above_hull_meV_per_atom": 49, "magnetic_order": "antiferromagnetic"}, "notes_on_the_results": {"notes": ["Within 1.5 eV of the Fermi level the density of states, per eV and atom and averaged over about 0.1 eV, is highest (0.88) at +1.00 eV. Within 1.5 eV of the Fermi level it is lowest (0.051) at +0.05 eV.", "The remaining notes are on the crystal's structure and ground state.", "The crystal lies 49 meV per atom above another structure of this formula, one built by analogy with a form of MgMnGe, in space group P4/nmm.", "In its magnetic order, a distortion strains the crystal by up to 1.0% and shifts atoms by up to 0.04 Å, which is averaged out in the structure that is given."]}, "run_times": {"this_property": ["Our DFT code, r²SCAN single point with density of states (24 atoms, 5×5×5 k-mesh, 648-point k-mesh for the density of states, spin-polarised): 6.2 min on 16 vCPUs (AMD EPYC)."]}}